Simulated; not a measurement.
{"series": "Thermal ALD from Ti(C6H6)2 and Si3H8", "what_changes": "the film or its face", "about": "These values are gathered from the members' own records, and the series may have further members that aren't given here. A pair of members is compared in the methods that have both. The methods disagree on it if two put it in opposite orders, each by more than any stated margin, and it's otherwise too close to tell if one is within that margin. Signs are counted likewise. A percentage is null where the mean size is within the margin. Agreement between methods doesn't show that they're right.", "quantities": [{"quantity": "the lowest temperature at which the precursor by itself goes on depositing its metal, or a carbide, nitride, oxide or phosphide of it, in K", "methods_and_checks": ["Our own mean-field simulations of thermal ALD on one face of the film, every 25 °C from 50 to 650 °C, with rate constants from plane-wave DFT: rev-vdW-DF2's structures and vibrations, and each functional's single points. Doses are 10 Pa of the precursor for 2 s and 100 Pa of each co-reactant for 10 s. optB88-vdW is close kin to rev-vdW-DF2, and RPBE has no dispersion, which can give a molecule a false barrier to landing. The model has only the film's own surface and buries free carbon only where a quantity says so, so it can miss the decomposition that ends a real window. It assumes that by-products never return, so that an uphill cycle can run, that a dose of Si or B limits itself, and that just one layer of a compound film can react in a cycle, and mixes freely. It also assumes that H and a co-reactant's own species don't crowd the precursor's, though in DFT's layers they do. Many windows rest on that, so a note gives rev-vdW-DF2's value with shared crowding where it differs. Each cycle has its own list of steps, whose choice can change a carbon-bearing precursor's growth hundreds of times, and decide whether there is any. A full layer can jam, since a step's products need their whole size in it, which can give a false lack of growth. Growth can be very sensitive to those sizes: making one residue 7% smaller cut one cycle's a hundredfold, and giving fragments that differ only in H their own sizes, in place of one, moved some onsets by over 200 K, in several functionals alike. Growth counts as the film's where it's near its composition, the precursor doesn't go on depositing with its residues, and no one foreign solid stays favoured, with over one atom a nm² of its foreign elements on the face, through all the doses (in unlimited growth, the precursor's) of the last cycle, or of most of the last ones where they swing. One usually is after some dose, so a real film may be impure. Growth doesn't count as self-limited where a longer dose of the precursor, or of a co-reactant with Al or Zn, was found to raise the deposit steeply, to several layers. All four functionals put every checked deposition from a halide, a carbonyl or RuO4 too far uphill, by about half of its enthalpy's mean size, so a lack of growth, or etching, may be false even where they agree. This model missed our pass mark against published processes (70% of each outcome right, and temperatures within 50 K, better than guessing their median and 75% in order). So did an earlier version, whose cases guided its changes. It ran at its own doses, on flat faces, and is fitted to no case, but wasn't built blind to any. Growth counted, self-limited or not, at any temperature that the paper tried, unless one foreign solid stayed favoured. The figures are rev-vdW-DF2's. Its new cases are too few for a pass. Of 6 processes that grew the metal, it grew it in 3, but all of those are just old cases with one more dose. In 6 that grew an oxide or a nitride, it grew no metal, but nothing else either. For 7 precursors, its temperatures of decomposition were a mean 219 K from the published ones (42% of the absolute temperature; +162 K with its sign), or 120 K (23%; +40 K) if their carbon can become graphite, against 85 K for guessing their median. Many of the published ones are only upper bounds, and one is disputed. On the old cases, which are no test of the changes, it grew the metal in 19 of the 24 that did (RPBE in 4, and rev-vdW-DF2 in 2 if every adsorbate crowds every other), and wrongly in 3 of the 11 that didn't. It was off by 78 K (16%; +58 K) in 18 lowest reported temperatures of growth, against 47 K for guessing, and by 267 K (50%; +255 K) in 8 of decomposition, or 126 K (24%; +37 K) with graphite, against 86 K. Temperatures outside 50 to 650 °C count as those ends, and without graphite 9 of the 15 precursors didn't decompose below 650 °C. Most of the processes that grew the metal burn the ligands of Ru, Rh or Ir, and none confirms the model's growth from a chloride, or of a silicide or an aluminide. The model also missed our pass mark on published processes for Co, Cu, Ni, Pt, W and four nitrides, with no silicide or aluminide among them. They were listed beforehand, but the model was then changed after runs on closely related cycles, and a few weren't calculated. In rev-vdW-DF2 it grew the metal in 13 of 15 that did (7 if every adsorbate crowds every other, and 4 in RPBE), though two of those were only a Cu precursor's own decomposition. The count stayed at 13 until more of nitrogen's steps were added, which made it 14, but that came after these results had been seen, so the gain is no test. It grew the metal in just 2 of 12 more that had been set aside as poorer tests. It grew a conducting nitride in 2 of 10 that did, and only from 450 °C. Of 28 that gave an oxide, another nitride or nothing, it wrongly grew the conductor in 11 (4 with that crowding), and nothing in 14. With O₂ or O₃ as the only co-reactant, all 12 processes of Co, Cu, Ni and W really gave oxides, but it gave the metal in 7. It was off by a mean 122 K (23% of the absolute temperature; +89 K with its sign) in 11 lowest reported temperatures of growth, most of all on the nitrides, against 79 K for guessing their median. In 11 temperatures of decomposition, many only bounds and none on Cu or Ni, it was off by 264 K (51%; +264 K), or 135 K (26%; +84 K) with graphite, against 66 K. Those figures count as 650 °C the 2 that didn't grow below that, and the 7 that didn't decompose (1 with graphite)."], "members": [{"member": "C49-TiSi₂(021)", "note": "No temperature can be given in r²SCAN+rVV10 and RPBE. With shared crowding, 823 K. Any metal from the precursor by itself grows at this compound face's rates, though it would soon cover the face, so such growth may be false. The precursor's carbon has no sink in the model's main runs, so any that stays shuts the face, and limits the growth by assumption. A lack of deposition by the precursor alone, or a window's upper end, is therefore no sign that it's stable. In the other limit, if its carbon can also become graphite with no barrier, which may be too easy, the precursor alone first goes on depositing at 400 °C in rev-vdW-DF2. Only bare C atoms and chains become graphite, so any other fragments can jam the face, and delay that by over 100 K.", "rev-vdW-DF2": 898.0, "optB88-vdW": 798.0}, {"member": "C54-TiSi₂(111)", "note": "No temperature can be given in rev-vdW-DF2, r²SCAN+rVV10, optB88-vdW and RPBE. The precursor's carbon has no sink in the model's main runs, so any that stays shuts the face, and limits the growth by assumption. A lack of deposition by the precursor alone, or a window's upper end, is therefore no sign that it's stable. In the other limit, if its carbon can also become graphite with no barrier, which may be too easy, the precursor alone first goes on depositing at 425 °C in rev-vdW-DF2. Only bare C atoms and chains become graphite, so any other fragments can jam the face, and delay that by over 100 K."}, {"member": "C54-TiSi₂(131)", "note": "No temperature can be given in rev-vdW-DF2, r²SCAN+rVV10, optB88-vdW and RPBE. The precursor's carbon has no sink in the model's main runs, so any that stays shuts the face, and limits the growth by assumption. A lack of deposition by the precursor alone, or a window's upper end, is therefore no sign that it's stable. In the other limit, if its carbon can also become graphite with no barrier, which may be too easy, the precursor alone first goes on depositing at 325 °C in rev-vdW-DF2. Only bare C atoms and chains become graphite, so any other fragments can jam the face, and delay that by over 100 K."}, {"member": "TiSi(210)", "note": "No temperature can be given in rev-vdW-DF2, r²SCAN+rVV10, optB88-vdW and RPBE. The precursor's carbon has no sink in the model's main runs, so any that stays shuts the face, and limits the growth by assumption. A lack of deposition by the precursor alone, or a window's upper end, is therefore no sign that it's stable. In the other limit, if its carbon can also become graphite with no barrier, which may be too easy, the precursor alone first goes on depositing at 425 °C in rev-vdW-DF2. Only bare C atoms and chains become graphite, so any other fragments can jam the face, and delay that by over 100 K."}, {"member": "Ti₅Si₃(0001)", "note": "No temperature can be given in rev-vdW-DF2, r²SCAN+rVV10 and optB88-vdW. With shared crowding, 523 K. Any metal from the precursor by itself grows at this compound face's rates, though it would soon cover the face, so such growth may be false. The precursor's carbon has no sink in the model's main runs, so any that stays shuts the face, and limits the growth by assumption. A lack of deposition by the precursor alone, or a window's upper end, is therefore no sign that it's stable. In the other limit, if its carbon can also become graphite with no barrier, which may be too easy, the precursor alone still stops up to 650 °C in rev-vdW-DF2. Other residues, or fragments that don't reach bare C, can still shut the face, so that is no sign of stability either.", "RPBE": 398.0}]}, {"quantity": "the lowest temperature at which one dose of the precursor by itself leaves a C atom a nm² in broken ligands, in K", "methods_and_checks": ["Our own mean-field simulations of thermal ALD on one face of the film, every 25 °C from 50 to 650 °C, with rate constants from plane-wave DFT: rev-vdW-DF2's structures and vibrations, and each functional's single points. Doses are 10 Pa of the precursor for 2 s and 100 Pa of each co-reactant for 10 s. optB88-vdW is close kin to rev-vdW-DF2, and RPBE has no dispersion, which can give a molecule a false barrier to landing. The model has only the film's own surface and buries free carbon only where a quantity says so, so it can miss the decomposition that ends a real window. It assumes that by-products never return, so that an uphill cycle can run, that a dose of Si or B limits itself, and that just one layer of a compound film can react in a cycle, and mixes freely. It also assumes that H and a co-reactant's own species don't crowd the precursor's, though in DFT's layers they do. Many windows rest on that, so a note gives rev-vdW-DF2's value with shared crowding where it differs. Each cycle has its own list of steps, whose choice can change a carbon-bearing precursor's growth hundreds of times, and decide whether there is any. A full layer can jam, since a step's products need their whole size in it, which can give a false lack of growth. Growth can be very sensitive to those sizes: making one residue 7% smaller cut one cycle's a hundredfold, and giving fragments that differ only in H their own sizes, in place of one, moved some onsets by over 200 K, in several functionals alike. Growth counts as the film's where it's near its composition, the precursor doesn't go on depositing with its residues, and no one foreign solid stays favoured, with over one atom a nm² of its foreign elements on the face, through all the doses (in unlimited growth, the precursor's) of the last cycle, or of most of the last ones where they swing. One usually is after some dose, so a real film may be impure. Growth doesn't count as self-limited where a longer dose of the precursor, or of a co-reactant with Al or Zn, was found to raise the deposit steeply, to several layers. All four functionals put every checked deposition from a halide, a carbonyl or RuO4 too far uphill, by about half of its enthalpy's mean size, so a lack of growth, or etching, may be false even where they agree. This model missed our pass mark against published processes (70% of each outcome right, and temperatures within 50 K, better than guessing their median and 75% in order). So did an earlier version, whose cases guided its changes. It ran at its own doses, on flat faces, and is fitted to no case, but wasn't built blind to any. Growth counted, self-limited or not, at any temperature that the paper tried, unless one foreign solid stayed favoured. The figures are rev-vdW-DF2's. Its new cases are too few for a pass. Of 6 processes that grew the metal, it grew it in 3, but all of those are just old cases with one more dose. In 6 that grew an oxide or a nitride, it grew no metal, but nothing else either. For 7 precursors, its temperatures of decomposition were a mean 219 K from the published ones (42% of the absolute temperature; +162 K with its sign), or 120 K (23%; +40 K) if their carbon can become graphite, against 85 K for guessing their median. Many of the published ones are only upper bounds, and one is disputed. On the old cases, which are no test of the changes, it grew the metal in 19 of the 24 that did (RPBE in 4, and rev-vdW-DF2 in 2 if every adsorbate crowds every other), and wrongly in 3 of the 11 that didn't. It was off by 78 K (16%; +58 K) in 18 lowest reported temperatures of growth, against 47 K for guessing, and by 267 K (50%; +255 K) in 8 of decomposition, or 126 K (24%; +37 K) with graphite, against 86 K. Temperatures outside 50 to 650 °C count as those ends, and without graphite 9 of the 15 precursors didn't decompose below 650 °C. Most of the processes that grew the metal burn the ligands of Ru, Rh or Ir, and none confirms the model's growth from a chloride, or of a silicide or an aluminide. The model also missed our pass mark on published processes for Co, Cu, Ni, Pt, W and four nitrides, with no silicide or aluminide among them. They were listed beforehand, but the model was then changed after runs on closely related cycles, and a few weren't calculated. In rev-vdW-DF2 it grew the metal in 13 of 15 that did (7 if every adsorbate crowds every other, and 4 in RPBE), though two of those were only a Cu precursor's own decomposition. The count stayed at 13 until more of nitrogen's steps were added, which made it 14, but that came after these results had been seen, so the gain is no test. It grew the metal in just 2 of 12 more that had been set aside as poorer tests. It grew a conducting nitride in 2 of 10 that did, and only from 450 °C. Of 28 that gave an oxide, another nitride or nothing, it wrongly grew the conductor in 11 (4 with that crowding), and nothing in 14. With O₂ or O₃ as the only co-reactant, all 12 processes of Co, Cu, Ni and W really gave oxides, but it gave the metal in 7. It was off by a mean 122 K (23% of the absolute temperature; +89 K with its sign) in 11 lowest reported temperatures of growth, most of all on the nitrides, against 79 K for guessing their median. In 11 temperatures of decomposition, many only bounds and none on Cu or Ni, it was off by 264 K (51%; +264 K), or 135 K (26%; +84 K) with graphite, against 66 K. Those figures count as 650 °C the 2 that didn't grow below that, and the 7 that didn't decompose (1 with graphite)."], "members": [{"member": "C49-TiSi₂(021)", "note": "None up to 923 K in RPBE. With shared crowding, 648 K. Any metal from the precursor by itself grows at this compound face's rates, though it would soon cover the face, so such growth may be false. The precursor's carbon has no sink in the model's main runs, so any that stays shuts the face, and limits the growth by assumption. A lack of deposition by the precursor alone, or a window's upper end, is therefore no sign that it's stable. In the other limit, if its carbon can also become graphite with no barrier, which may be too easy, the precursor alone first goes on depositing at 400 °C in rev-vdW-DF2. Only bare C atoms and chains become graphite, so any other fragments can jam the face, and delay that by over 100 K.", "rev-vdW-DF2": 623.0, "r²SCAN+rVV10": 673.0, "optB88-vdW": 673.0}, {"member": "C54-TiSi₂(111)", "note": "None up to 923 K in RPBE. Perhaps lower in rev-vdW-DF2, r²SCAN+rVV10 and optB88-vdW. The precursor's carbon has no sink in the model's main runs, so any that stays shuts the face, and limits the growth by assumption. A lack of deposition by the precursor alone, or a window's upper end, is therefore no sign that it's stable. In the other limit, if its carbon can also become graphite with no barrier, which may be too easy, the precursor alone first goes on depositing at 425 °C in rev-vdW-DF2. Only bare C atoms and chains become graphite, so any other fragments can jam the face, and delay that by over 100 K.", "rev-vdW-DF2": 323.0, "r²SCAN+rVV10": 323.0, "optB88-vdW": 323.0}, {"member": "C54-TiSi₂(131)", "note": "None up to 923 K in RPBE. Perhaps lower in rev-vdW-DF2, r²SCAN+rVV10 and optB88-vdW. The precursor's carbon has no sink in the model's main runs, so any that stays shuts the face, and limits the growth by assumption. A lack of deposition by the precursor alone, or a window's upper end, is therefore no sign that it's stable. In the other limit, if its carbon can also become graphite with no barrier, which may be too easy, the precursor alone first goes on depositing at 325 °C in rev-vdW-DF2. Only bare C atoms and chains become graphite, so any other fragments can jam the face, and delay that by over 100 K.", "rev-vdW-DF2": 323.0, "r²SCAN+rVV10": 323.0, "optB88-vdW": 323.0}, {"member": "TiSi(210)", "note": "None up to 923 K in RPBE. Perhaps lower in rev-vdW-DF2, r²SCAN+rVV10 and optB88-vdW. The precursor's carbon has no sink in the model's main runs, so any that stays shuts the face, and limits the growth by assumption. A lack of deposition by the precursor alone, or a window's upper end, is therefore no sign that it's stable. In the other limit, if its carbon can also become graphite with no barrier, which may be too easy, the precursor alone first goes on depositing at 425 °C in rev-vdW-DF2. Only bare C atoms and chains become graphite, so any other fragments can jam the face, and delay that by over 100 K.", "rev-vdW-DF2": 323.0, "r²SCAN+rVV10": 323.0, "optB88-vdW": 323.0}, {"member": "Ti₅Si₃(0001)", "note": "Perhaps lower in rev-vdW-DF2, r²SCAN+rVV10, optB88-vdW and RPBE. Any metal from the precursor by itself grows at this compound face's rates, though it would soon cover the face, so such growth may be false. The precursor's carbon has no sink in the model's main runs, so any that stays shuts the face, and limits the growth by assumption. A lack of deposition by the precursor alone, or a window's upper end, is therefore no sign that it's stable. In the other limit, if its carbon can also become graphite with no barrier, which may be too easy, the precursor alone still stops up to 650 °C in rev-vdW-DF2. Other residues, or fragments that don't reach bare C, can still shut the face, so that is no sign of stability either.", "rev-vdW-DF2": 323.0, "r²SCAN+rVV10": 323.0, "optB88-vdW": 323.0, "RPBE": 323.0}], "agreement": {"margin": 25.0, "all methods but RPBE": {"on_each_member's_sign": {"agree": 5, "disagree": 0}, "on_each_pair's_order": {"agree": 4, "disagree": 0, "too_close_to_tell": 6}}, "all methods": {"on_each_member's_sign": {"agree": 5, "disagree": 0}, "on_each_pair's_order": {"agree": 4, "disagree": 0, "too_close_to_tell": 6}}, "r²SCAN+rVV10 against rev-vdW-DF2": {"on_each_member's_sign": {"agree": 5, "disagree": 0}, "on_each_pair's_order": {"agree": 4, "disagree": 0, "too_close_to_tell": 6}, "mean_difference": 10.0, "mean_absolute_difference_as_percent_of_the_mean_size": 2.6, "mean_absolute_difference_in_changes_between_members_as_percent_of_their_mean_size": 16.7}, "optB88-vdW against rev-vdW-DF2": {"on_each_member's_sign": {"agree": 5, "disagree": 0}, "on_each_pair's_order": {"agree": 4, "disagree": 0, "too_close_to_tell": 6}, "mean_difference": 10.0, "mean_absolute_difference_as_percent_of_the_mean_size": 2.6, "mean_absolute_difference_in_changes_between_members_as_percent_of_their_mean_size": 16.7}}}, {"quantity": "the lowest temperature at which the precursor by itself goes on depositing if its carbon can also become graphite with no barrier, in K", "methods_and_checks": ["Our own mean-field simulations of thermal ALD on one face of the film, every 25 °C from 50 to 650 °C, with rate constants from plane-wave DFT: rev-vdW-DF2's structures and vibrations, and each functional's single points. Doses are 10 Pa of the precursor for 2 s and 100 Pa of each co-reactant for 10 s. optB88-vdW is close kin to rev-vdW-DF2, and RPBE has no dispersion, which can give a molecule a false barrier to landing. The model has only the film's own surface and buries free carbon only where a quantity says so, so it can miss the decomposition that ends a real window. It assumes that by-products never return, so that an uphill cycle can run, that a dose of Si or B limits itself, and that just one layer of a compound film can react in a cycle, and mixes freely. It also assumes that H and a co-reactant's own species don't crowd the precursor's, though in DFT's layers they do. Many windows rest on that, so a note gives rev-vdW-DF2's value with shared crowding where it differs. Each cycle has its own list of steps, whose choice can change a carbon-bearing precursor's growth hundreds of times, and decide whether there is any. A full layer can jam, since a step's products need their whole size in it, which can give a false lack of growth. Growth can be very sensitive to those sizes: making one residue 7% smaller cut one cycle's a hundredfold, and giving fragments that differ only in H their own sizes, in place of one, moved some onsets by over 200 K, in several functionals alike. Growth counts as the film's where it's near its composition, the precursor doesn't go on depositing with its residues, and no one foreign solid stays favoured, with over one atom a nm² of its foreign elements on the face, through all the doses (in unlimited growth, the precursor's) of the last cycle, or of most of the last ones where they swing. One usually is after some dose, so a real film may be impure. Growth doesn't count as self-limited where a longer dose of the precursor, or of a co-reactant with Al or Zn, was found to raise the deposit steeply, to several layers. All four functionals put every checked deposition from a halide, a carbonyl or RuO4 too far uphill, by about half of its enthalpy's mean size, so a lack of growth, or etching, may be false even where they agree. This model missed our pass mark against published processes (70% of each outcome right, and temperatures within 50 K, better than guessing their median and 75% in order). So did an earlier version, whose cases guided its changes. It ran at its own doses, on flat faces, and is fitted to no case, but wasn't built blind to any. Growth counted, self-limited or not, at any temperature that the paper tried, unless one foreign solid stayed favoured. The figures are rev-vdW-DF2's. Its new cases are too few for a pass. Of 6 processes that grew the metal, it grew it in 3, but all of those are just old cases with one more dose. In 6 that grew an oxide or a nitride, it grew no metal, but nothing else either. For 7 precursors, its temperatures of decomposition were a mean 219 K from the published ones (42% of the absolute temperature; +162 K with its sign), or 120 K (23%; +40 K) if their carbon can become graphite, against 85 K for guessing their median. Many of the published ones are only upper bounds, and one is disputed. On the old cases, which are no test of the changes, it grew the metal in 19 of the 24 that did (RPBE in 4, and rev-vdW-DF2 in 2 if every adsorbate crowds every other), and wrongly in 3 of the 11 that didn't. It was off by 78 K (16%; +58 K) in 18 lowest reported temperatures of growth, against 47 K for guessing, and by 267 K (50%; +255 K) in 8 of decomposition, or 126 K (24%; +37 K) with graphite, against 86 K. Temperatures outside 50 to 650 °C count as those ends, and without graphite 9 of the 15 precursors didn't decompose below 650 °C. Most of the processes that grew the metal burn the ligands of Ru, Rh or Ir, and none confirms the model's growth from a chloride, or of a silicide or an aluminide. The model also missed our pass mark on published processes for Co, Cu, Ni, Pt, W and four nitrides, with no silicide or aluminide among them. They were listed beforehand, but the model was then changed after runs on closely related cycles, and a few weren't calculated. In rev-vdW-DF2 it grew the metal in 13 of 15 that did (7 if every adsorbate crowds every other, and 4 in RPBE), though two of those were only a Cu precursor's own decomposition. The count stayed at 13 until more of nitrogen's steps were added, which made it 14, but that came after these results had been seen, so the gain is no test. It grew the metal in just 2 of 12 more that had been set aside as poorer tests. It grew a conducting nitride in 2 of 10 that did, and only from 450 °C. Of 28 that gave an oxide, another nitride or nothing, it wrongly grew the conductor in 11 (4 with that crowding), and nothing in 14. With O₂ or O₃ as the only co-reactant, all 12 processes of Co, Cu, Ni and W really gave oxides, but it gave the metal in 7. It was off by a mean 122 K (23% of the absolute temperature; +89 K with its sign) in 11 lowest reported temperatures of growth, most of all on the nitrides, against 79 K for guessing their median. In 11 temperatures of decomposition, many only bounds and none on Cu or Ni, it was off by 264 K (51%; +264 K), or 135 K (26%; +84 K) with graphite, against 66 K. Those figures count as 650 °C the 2 that didn't grow below that, and the 7 that didn't decompose (1 with graphite)."], "members": [{"member": "C49-TiSi₂(021)", "note": "No temperature can be given in RPBE. Any metal from the precursor by itself grows at this compound face's rates, though it would soon cover the face, so such growth may be false. The precursor's carbon has no sink in the model's main runs, so any that stays shuts the face, and limits the growth by assumption. A lack of deposition by the precursor alone, or a window's upper end, is therefore no sign that it's stable. In the other limit, if its carbon can also become graphite with no barrier, which may be too easy, the precursor alone first goes on depositing at 400 °C in rev-vdW-DF2. Only bare C atoms and chains become graphite, so any other fragments can jam the face, and delay that by over 100 K.", "rev-vdW-DF2": 673.0, "r²SCAN+rVV10": 698.0, "optB88-vdW": 648.0}, {"member": "C54-TiSi₂(111)", "note": "No temperature can be given in RPBE. The precursor's carbon has no sink in the model's main runs, so any that stays shuts the face, and limits the growth by assumption. A lack of deposition by the precursor alone, or a window's upper end, is therefore no sign that it's stable. In the other limit, if its carbon can also become graphite with no barrier, which may be too easy, the precursor alone first goes on depositing at 425 °C in rev-vdW-DF2. Only bare C atoms and chains become graphite, so any other fragments can jam the face, and delay that by over 100 K.", "rev-vdW-DF2": 698.0, "r²SCAN+rVV10": 748.0, "optB88-vdW": 723.0}, {"member": "C54-TiSi₂(131)", "note": "No temperature can be given in RPBE. With shared crowding, 623 K. The precursor's carbon has no sink in the model's main runs, so any that stays shuts the face, and limits the growth by assumption. A lack of deposition by the precursor alone, or a window's upper end, is therefore no sign that it's stable. In the other limit, if its carbon can also become graphite with no barrier, which may be too easy, the precursor alone first goes on depositing at 325 °C in rev-vdW-DF2. Only bare C atoms and chains become graphite, so any other fragments can jam the face, and delay that by over 100 K.", "rev-vdW-DF2": 598.0, "r²SCAN+rVV10": 623.0, "optB88-vdW": 598.0}, {"member": "TiSi(210)", "note": "No temperature can be given in RPBE. The precursor's carbon has no sink in the model's main runs, so any that stays shuts the face, and limits the growth by assumption. A lack of deposition by the precursor alone, or a window's upper end, is therefore no sign that it's stable. In the other limit, if its carbon can also become graphite with no barrier, which may be too easy, the precursor alone first goes on depositing at 425 °C in rev-vdW-DF2. Only bare C atoms and chains become graphite, so any other fragments can jam the face, and delay that by over 100 K.", "rev-vdW-DF2": 698.0, "r²SCAN+rVV10": 698.0, "optB88-vdW": 648.0}, {"member": "Ti₅Si₃(0001)", "note": "No temperature can be given in rev-vdW-DF2, r²SCAN+rVV10 and optB88-vdW. With shared crowding, 523 K. Any metal from the precursor by itself grows at this compound face's rates, though it would soon cover the face, so such growth may be false. The precursor's carbon has no sink in the model's main runs, so any that stays shuts the face, and limits the growth by assumption. A lack of deposition by the precursor alone, or a window's upper end, is therefore no sign that it's stable. In the other limit, if its carbon can also become graphite with no barrier, which may be too easy, the precursor alone still stops up to 650 °C in rev-vdW-DF2. Other residues, or fragments that don't reach bare C, can still shut the face, so that is no sign of stability either.", "RPBE": 398.0}], "agreement": {"margin": 25.0, "all methods but RPBE": {"on_each_member's_sign": {"agree": 4, "disagree": 0}, "on_each_pair's_order": {"agree": 3, "disagree": 0, "too_close_to_tell": 3}}, "all methods": {"on_each_member's_sign": {"agree": 4, "disagree": 0}, "on_each_pair's_order": {"agree": 3, "disagree": 0, "too_close_to_tell": 3}}, "r²SCAN+rVV10 against rev-vdW-DF2": {"on_each_member's_sign": {"agree": 4, "disagree": 0}, "on_each_pair's_order": {"agree": 3, "disagree": 0, "too_close_to_tell": 3}, "mean_difference": 25.0, "mean_absolute_difference_as_percent_of_the_mean_size": 3.7, "mean_absolute_difference_in_changes_between_members_as_percent_of_their_mean_size": 46.2}, "optB88-vdW against rev-vdW-DF2": {"on_each_member's_sign": {"agree": 4, "disagree": 0}, "on_each_pair's_order": {"agree": 3, "disagree": 0, "too_close_to_tell": 3}, "mean_difference": -12.5, "mean_absolute_difference_as_percent_of_the_mean_size": 3.7, "mean_absolute_difference_in_changes_between_members_as_percent_of_their_mean_size": 76.9}}}, {"quantity": "the width of the film's window of self-limited growth up to 400 °C, in K (25 for each temperature in it)", "methods_and_checks": ["Our own mean-field simulations of thermal ALD on one face of the film, every 25 °C from 50 to 650 °C, with rate constants from plane-wave DFT: rev-vdW-DF2's structures and vibrations, and each functional's single points. Doses are 10 Pa of the precursor for 2 s and 100 Pa of each co-reactant for 10 s. optB88-vdW is close kin to rev-vdW-DF2, and RPBE has no dispersion, which can give a molecule a false barrier to landing. The model has only the film's own surface and buries free carbon only where a quantity says so, so it can miss the decomposition that ends a real window. It assumes that by-products never return, so that an uphill cycle can run, that a dose of Si or B limits itself, and that just one layer of a compound film can react in a cycle, and mixes freely. It also assumes that H and a co-reactant's own species don't crowd the precursor's, though in DFT's layers they do. Many windows rest on that, so a note gives rev-vdW-DF2's value with shared crowding where it differs. Each cycle has its own list of steps, whose choice can change a carbon-bearing precursor's growth hundreds of times, and decide whether there is any. A full layer can jam, since a step's products need their whole size in it, which can give a false lack of growth. Growth can be very sensitive to those sizes: making one residue 7% smaller cut one cycle's a hundredfold, and giving fragments that differ only in H their own sizes, in place of one, moved some onsets by over 200 K, in several functionals alike. Growth counts as the film's where it's near its composition, the precursor doesn't go on depositing with its residues, and no one foreign solid stays favoured, with over one atom a nm² of its foreign elements on the face, through all the doses (in unlimited growth, the precursor's) of the last cycle, or of most of the last ones where they swing. One usually is after some dose, so a real film may be impure. Growth doesn't count as self-limited where a longer dose of the precursor, or of a co-reactant with Al or Zn, was found to raise the deposit steeply, to several layers. All four functionals put every checked deposition from a halide, a carbonyl or RuO4 too far uphill, by about half of its enthalpy's mean size, so a lack of growth, or etching, may be false even where they agree. This model missed our pass mark against published processes (70% of each outcome right, and temperatures within 50 K, better than guessing their median and 75% in order). So did an earlier version, whose cases guided its changes. It ran at its own doses, on flat faces, and is fitted to no case, but wasn't built blind to any. Growth counted, self-limited or not, at any temperature that the paper tried, unless one foreign solid stayed favoured. The figures are rev-vdW-DF2's. Its new cases are too few for a pass. Of 6 processes that grew the metal, it grew it in 3, but all of those are just old cases with one more dose. In 6 that grew an oxide or a nitride, it grew no metal, but nothing else either. For 7 precursors, its temperatures of decomposition were a mean 219 K from the published ones (42% of the absolute temperature; +162 K with its sign), or 120 K (23%; +40 K) if their carbon can become graphite, against 85 K for guessing their median. Many of the published ones are only upper bounds, and one is disputed. On the old cases, which are no test of the changes, it grew the metal in 19 of the 24 that did (RPBE in 4, and rev-vdW-DF2 in 2 if every adsorbate crowds every other), and wrongly in 3 of the 11 that didn't. It was off by 78 K (16%; +58 K) in 18 lowest reported temperatures of growth, against 47 K for guessing, and by 267 K (50%; +255 K) in 8 of decomposition, or 126 K (24%; +37 K) with graphite, against 86 K. Temperatures outside 50 to 650 °C count as those ends, and without graphite 9 of the 15 precursors didn't decompose below 650 °C. Most of the processes that grew the metal burn the ligands of Ru, Rh or Ir, and none confirms the model's growth from a chloride, or of a silicide or an aluminide. The model also missed our pass mark on published processes for Co, Cu, Ni, Pt, W and four nitrides, with no silicide or aluminide among them. They were listed beforehand, but the model was then changed after runs on closely related cycles, and a few weren't calculated. In rev-vdW-DF2 it grew the metal in 13 of 15 that did (7 if every adsorbate crowds every other, and 4 in RPBE), though two of those were only a Cu precursor's own decomposition. The count stayed at 13 until more of nitrogen's steps were added, which made it 14, but that came after these results had been seen, so the gain is no test. It grew the metal in just 2 of 12 more that had been set aside as poorer tests. It grew a conducting nitride in 2 of 10 that did, and only from 450 °C. Of 28 that gave an oxide, another nitride or nothing, it wrongly grew the conductor in 11 (4 with that crowding), and nothing in 14. With O₂ or O₃ as the only co-reactant, all 12 processes of Co, Cu, Ni and W really gave oxides, but it gave the metal in 7. It was off by a mean 122 K (23% of the absolute temperature; +89 K with its sign) in 11 lowest reported temperatures of growth, most of all on the nitrides, against 79 K for guessing their median. In 11 temperatures of decomposition, many only bounds and none on Cu or Ni, it was off by 264 K (51%; +264 K), or 135 K (26%; +84 K) with graphite, against 66 K. Those figures count as 650 °C the 2 that didn't grow below that, and the 7 that didn't decompose (1 with graphite)."], "members": [{"member": "C49-TiSi₂(021)", "note": "Any metal from the precursor by itself grows at this compound face's rates, though it would soon cover the face, so such growth may be false. The precursor's carbon has no sink in the model's main runs, so any that stays shuts the face, and limits the growth by assumption. A lack of deposition by the precursor alone, or a window's upper end, is therefore no sign that it's stable. In the other limit, if its carbon can also become graphite with no barrier, which may be too easy, the precursor alone first goes on depositing at 400 °C in rev-vdW-DF2. Only bare C atoms and chains become graphite, so any other fragments can jam the face, and delay that by over 100 K. ", "rev-vdW-DF2": 0.0, "r²SCAN+rVV10": 0.0, "optB88-vdW": 0.0, "RPBE": 0.0}, {"member": "C54-TiSi₂(111)", "note": "The precursor's carbon has no sink in the model's main runs, so any that stays shuts the face, and limits the growth by assumption. A lack of deposition by the precursor alone, or a window's upper end, is therefore no sign that it's stable. In the other limit, if its carbon can also become graphite with no barrier, which may be too easy, the precursor alone first goes on depositing at 425 °C in rev-vdW-DF2. Only bare C atoms and chains become graphite, so any other fragments can jam the face, and delay that by over 100 K. Near or below the simulated amounts of Si*, DFT's layers rebuild the face or react, so their saturation is unsure, and a real face may go on reacting.", "rev-vdW-DF2": 0.0, "r²SCAN+rVV10": 0.0, "optB88-vdW": 0.0, "RPBE": 0.0}, {"member": "C54-TiSi₂(131)", "note": "The precursor's carbon has no sink in the model's main runs, so any that stays shuts the face, and limits the growth by assumption. A lack of deposition by the precursor alone, or a window's upper end, is therefore no sign that it's stable. In the other limit, if its carbon can also become graphite with no barrier, which may be too easy, the precursor alone first goes on depositing at 325 °C in rev-vdW-DF2. Only bare C atoms and chains become graphite, so any other fragments can jam the face, and delay that by over 100 K. Near or below the simulated amounts of Si*, DFT's layers rebuild the face or react, so their saturation is unsure, and a real face may go on reacting.", "rev-vdW-DF2": 0.0, "r²SCAN+rVV10": 0.0, "optB88-vdW": 0.0, "RPBE": 0.0}, {"member": "TiSi(210)", "note": "The precursor's carbon has no sink in the model's main runs, so any that stays shuts the face, and limits the growth by assumption. A lack of deposition by the precursor alone, or a window's upper end, is therefore no sign that it's stable. In the other limit, if its carbon can also become graphite with no barrier, which may be too easy, the precursor alone first goes on depositing at 425 °C in rev-vdW-DF2. Only bare C atoms and chains become graphite, so any other fragments can jam the face, and delay that by over 100 K.", "rev-vdW-DF2": 0.0, "r²SCAN+rVV10": 0.0, "optB88-vdW": 0.0, "RPBE": 0.0}, {"member": "Ti₅Si₃(0001)", "note": "Any metal from the precursor by itself grows at this compound face's rates, though it would soon cover the face, so such growth may be false. The precursor's carbon has no sink in the model's main runs, so any that stays shuts the face, and limits the growth by assumption. A lack of deposition by the precursor alone, or a window's upper end, is therefore no sign that it's stable. In the other limit, if its carbon can also become graphite with no barrier, which may be too easy, the precursor alone still stops up to 650 °C in rev-vdW-DF2. Other residues, or fragments that don't reach bare C, can still shut the face, so that is no sign of stability either. ", "rev-vdW-DF2": 0.0, "r²SCAN+rVV10": 0.0, "optB88-vdW": 0.0, "RPBE": 0.0}], "agreement": {"margin": 25.0, "all methods but RPBE": {"on_each_member's_sign": {"agree": 0, "disagree": 0, "too_close_to_tell": 5}, "on_each_pair's_order": {"agree": 0, "disagree": 0, "too_close_to_tell": 10}}, "all methods": {"on_each_member's_sign": {"agree": 0, "disagree": 0, "too_close_to_tell": 5}, "on_each_pair's_order": {"agree": 0, "disagree": 0, "too_close_to_tell": 10}}, "r²SCAN+rVV10 against rev-vdW-DF2": {"on_each_member's_sign": {"agree": 0, "disagree": 0, "too_close_to_tell": 5}, "on_each_pair's_order": {"agree": 0, "disagree": 0, "too_close_to_tell": 10}, "mean_difference": 0.0, "mean_absolute_difference_as_percent_of_the_mean_size": null, "mean_absolute_difference_in_changes_between_members_as_percent_of_their_mean_size": null}, "optB88-vdW against rev-vdW-DF2": {"on_each_member's_sign": {"agree": 0, "disagree": 0, "too_close_to_tell": 5}, "on_each_pair's_order": {"agree": 0, "disagree": 0, "too_close_to_tell": 10}, "mean_difference": 0.0, "mean_absolute_difference_as_percent_of_the_mean_size": null, "mean_absolute_difference_in_changes_between_members_as_percent_of_their_mean_size": null}, "RPBE against rev-vdW-DF2": {"on_each_member's_sign": {"agree": 0, "disagree": 0, "too_close_to_tell": 5}, "on_each_pair's_order": {"agree": 0, "disagree": 0, "too_close_to_tell": 10}, "mean_difference": 0.0, "mean_absolute_difference_as_percent_of_the_mean_size": null, "mean_absolute_difference_in_changes_between_members_as_percent_of_their_mean_size": null}}}]}